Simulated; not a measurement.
{"material": "F-43m AlAs(111)A on Pmn2₁ Ag₃PSe₄(010)", "family": "junctions of semiconductors and insulators", "design": {"substrate": "Ag3PSe4", "film": "AlAs", "fit": 1}, "method": "One abrupt interface between two stoichiometric slabs in vacuum, at 0 K, with the film strained to the substrate. Indices are on the axes of each space group's standard setting. Each crystal was relaxed beforehand in r²SCAN+rVV10 in VASP. The learned potential PET-MAD ranked its faces and endings, and with D3 chose the arrangement, and but for magnetic metals and some other magnets set the film's thinning and inner displacements and each slab's far face, which DFT holds as they are. r²SCAN+rVV10 in our DFT code (PAW, 480 eV, dipole correction) relaxed up to 6 Å on each side of the interface, and the same atoms of each slab alone, for up to three pairs of endings. The values are those of the pair with the highest work of separation less the cost of its two cuts, which is the potential's less what the bare slabs gain in DFT. Band edges are those of the unstrained bulk crystals in HSE06, plus any spin–orbit shift from r²SCAN in VASP, lined up by the atoms' potentials in each slab's middle, and followed to the interface along any field there.", "check_against_measurements": {"summary": "The valence offsets were compared with published measurements on 103 pairs, whatever face was measured, and the conduction offsets on 40, many of them derived from measured gaps. They were 0.91 and 0.93 eV off (root mean square). Half of the valence offsets were within 0.38 eV, but 19 missed by over 1 eV, and the worst by 3.9 eV. Sorted afterwards, those with a face that is said to be made neutral by a partly filled plane, or with a warning of a field, did no better than predicting no change, and those with a gap of over 6 eV were about 1.2 eV off. The work and the dipole are unchecked. About a fifth of the library was added after this comparison: most of its magnets, ordered alloys and semimetals, every crystal of over 24 atoms, and those with Pr, Nd or a noble gas.", "properties": {"valence offset": {"bar": "missed, with a mean error in a change of 0.92 eV, against a bar of 0.35 and 1.76 for predicting no change", "least_change_taken_as_resolved": "0.95 eV"}, "conduction offset": {"bar": "missed, with a mean error in a change of 0.70 eV, against a bar of 0.35 and 1.42 for predicting no change", "least_change_taken_as_resolved": "0.95 eV"}}}, "known_limit": "Our DFT code often warns that a k-mesh, which is shifted off Γ, lacks the crystal's symmetry. For 107 bulk crystals with that warning, the HSE06 gaps were within 0.1 eV of VASP's. Its effect on the slabs is untested.", "warnings": ["Nothing tests how far the two crystals would react in time, or whether this interface could be grown. Other faces, endings or oxygen contents can give very different values."], "caution": "Some of these results are doubtful; see the notes after them.", "substrate": {"formula": "Ag3PSe4", "space_group": "Pmn2_1", "lattice_lengths_A": [7.972, 7.166, 6.817], "face": "(010)", "cells_in_the_ending": 1, "outer_planes_before_relaxing": "Se₂, Ag₂ at 0.3 Å, PSe at 1.1 Å, Ag at 1.4 Å", "on_the_relaxed_bare_face": "each element's outermost atom lies at a depth of 0.0 Å for Se, 1.1 Å for Ag and 1.2 Å for P", "hse06_gap_eV": 1.33, "r2scan_rvv10_gap_without_spin_orbit_coupling_eV": 0.7, "spin_orbit_coupling_included": true, "bare_ionisation_energy_eV": 5.78, "bare_electron_affinity_eV": 4.45}, "film": {"formula": "AlAs", "space_group": "F-43m", "lattice_lengths_A": [5.667, 5.667, 5.667], "face": "(111)A", "cells_in_the_ending": 4, "outer_planes_before_relaxing": "Al₃, As₄ at 0.8 Å", "on_the_relaxed_bare_face": "each element's outermost atom lies at a depth of 0.0 Å for Al and 0.0 Å for As", "note": "The lattice lengths are the unstrained crystal's, and the bare levels the strained film's.", "hse06_gap_eV": 1.98, "r2scan_rvv10_gap_without_spin_orbit_coupling_eV": 1.76, "spin_orbit_coupling_included": true, "bare_ionisation_energy_eV": 4.93, "bare_electron_affinity_eV": 2.95}, "fit": "8 cells of AlAs(111)A on 2 of Ag₃PSe₄(010), with [10-1] along [100], in 108.7 Å² and 240 atoms; the film is strained by −0.5% and −1.8% in the plane and +0.7% along its normal", "values": {"valence_offset_eV": 0.54, "conduction_offset_eV": 1.2, "work_of_separation_J_per_m2": 0.85, "shortest_distance_across_A": 2.47, "interface_dipole_eV": -0.3, "alignment": "staggered (type II), with the lower conduction edge in Ag₃PSe₄ and the higher valence edge in AlAs"}, "standard_errors": {}, "definitions": {"valence_offset_eV": "The film's valence edge less the substrate's.", "conduction_offset_eV": "The film's conduction edge less the substrate's.", "work_of_separation_J_per_m2": "The energy to part the interface into two relaxed slabs, with the film still strained.", "shortest_distance_across_A": "The shortest distance between an atom of the substrate and one of the film.", "interface_dipole_eV": "How far joining raises the film's levels against the substrate's, from where a common vacuum level puts them."}, "search": ["the learned potential PET-MAD, with D3's dispersion, relaxed 32 placings of 2 pairs of endings, and has a work of separation of 0.92 J/m² for this one", "Ag₃PSe₄ ends, before relaxing and in one cell of its face, in Se₂, Ag₂ at 0.3 Å, PSe at 1.1 Å, Ag at 1.4 Å", "AlAs(111)A is made neutral by a partly filled outer plane, and ends, before relaxing and in 4 cells of its face, in Al₃, As₄ at 0.8 Å"], "other_endings": ["in the same DFT with AlAs ending in As, Al₄ at 2.5 Å, which ranks 0.12 J/m² behind: valence offset −0.45 eV, conduction offset +0.20 eV, dipole −0.23 eV and work of separation 0.85 J/m², with a bare ionisation energy of 6.00 eV for AlAs and Al–Se nearest across (its joined cell's furthest atom, of As, moved 2.16 Å; less sure, for a field in a slab, states deep in a bare slab's gap, a rearranged joined cell, a rearranged bare slab and the start of a reaction or of mixing)"], "bonding": "shortest distance across 2.47 Å (Al–Se, the film's atom first); contacts within 1.17 times their covalent radii and 0.7 Å of both atoms' shortest: Al–Se 4.6 per nm² at 2.47–2.77 Å, As–Ag 6.4 per nm² at 2.51–2.80 Å, Al–Ag 0.9 per nm² at 2.81 Å", "structure": {"cell_A": [[0.0, 7.972, 0.0], [-13.635, 0.0, 0.0], [0.0, 0.0, 64.0]], "symbols": "Se Se Ag Ag Se P Ag Se Se Ag P Se Ag Ag Se Se Se Se Ag Ag Se P Ag Se Se Ag P Se Ag Ag Se Se Se Se Ag Ag Se P Ag Se Se Ag P Se Ag Ag Se Se Se Se Ag Ag Se P Ag Se Se Ag P Se Ag Ag Se Se Se Se Ag Ag Se P Ag Se Se Ag P Se Ag Ag Se Se Se Se Ag Ag Se P Ag Se Se Ag P Se Ag Ag Se Se Se Se Ag Ag Se P Ag Se Se Ag P Se Ag Ag Se Se Se Se Ag Ag Se P Ag Se Se Ag P Se Ag Ag Se Se Al As As As As Al Al Al Al As As As As Al Al Al Al As As As As Al Al Al Al As As As As Al Al Al Al As As As As Al Al Al Al As As As As Al Al Al Al As As As As Al Al Al Al As As As As Al Al Al Al As As As As Al Al Al Al As As As As Al Al Al Al As As As As Al Al Al Al As As As As Al Al Al Al As As As As Al Al Al Al As As As As Al Al Al", "substrate_atoms": 128, "positions_from_the_learned_potential_A": [[-2.99, 1.78, 6.98], [-2.99, 6.2, 6.98], [-0.74, 2.12, 8.13], [-0.74, 5.84, 8.11], [-5.91, 7.96, 7.97], [-3.68, 0.0, 8.13], [-3.15, 3.99, 8.49], [-6.02, 3.98, 9.01], [-2.76, 0.0, 10.18], [-0.02, 7.97, 10.46], [-0.2, 3.99, 11.0], [-2.43, 3.98, 11.02], [-3.81, 1.81, 11.75], [-3.81, 6.17, 11.75], [-6.35, 2.17, 12.08], [-6.35, 5.8, 12.08], [-2.94, 1.82, 14.29], [-2.94, 6.16, 14.29], [-0.4, 2.18, 14.61], [-0.4, 5.79, 14.61], [-5.84, 0.0, 15.36], [-3.62, 0.0, 15.41], [-3.41, 3.99, 15.73], [-6.1, 3.99, 16.11], [-2.69, 0.0, 17.42], [-0.0, 0.0, 17.8], [-0.21, 3.99, 18.12], [-2.43, 3.99, 18.17], [-3.81, 1.81, 18.92], [-3.81, 6.17, 18.92], [-6.35, 2.17, 19.24], [-6.35, 5.8, 19.24], [-2.94, 1.82, 21.45], [-2.94, 6.16, 21.45], [-0.4, 2.18, 21.78], [-0.4, 5.79, 21.78], [-5.84, 0.0, 22.53], [-3.62, 0.0, 22.57], [-3.41, 3.99, 22.9], [-6.1, 3.99, 23.27], [-2.69, 0.0, 24.59], [-0.0, 0.0, 24.96], [-0.21, 3.99, 25.29], [-2.43, 3.99, 25.33], [-3.81, 1.81, 26.08], [-3.81, 6.17, 26.08], [-6.35, 2.17, 26.41], [-6.35, 5.8, 26.41], [-2.94, 1.82, 28.62], [-2.94, 6.16, 28.62], [-0.4, 2.18, 28.95], [-0.4, 5.79, 28.95], [-5.83, 7.96, 29.59], [-3.62, 0.01, 29.73], [-3.13, 4.01, 30.24], [-5.87, 3.99, 30.18], [-2.8, 0.33, 31.83], [-0.25, 7.8, 32.03], [-13.43, 3.89, 32.38], [-2.04, 3.61, 32.76], [-2.54, 7.84, 34.74], [-3.12, 5.9, 32.61], [-5.67, 2.12, 33.02], [-5.81, 5.91, 33.05], [-9.81, 1.78, 6.98], [-9.8, 6.2, 6.98], [-7.55, 2.12, 8.13], [-7.55, 5.84, 8.11], [-12.72, 7.96, 7.97], [-10.5, 0.0, 8.13], [-9.96, 3.99, 8.49], [-12.84, 3.98, 9.01], [-9.58, 0.0, 10.18], [-6.84, 7.97, 10.46], [-7.02, 3.99, 11.0], [-9.25, 3.98, 11.02], [-10.62, 1.81, 11.75], [-10.62, 6.17, 11.75], [-13.17, 2.17, 12.08], [-13.17, 5.8, 12.08], [-9.76, 1.82, 14.29], [-9.76, 6.16, 14.29], [-7.22, 2.18, 14.61], [-7.22, 5.79, 14.61], [-12.66, 0.0, 15.36], [-10.44, 0.0, 15.41], [-10.23, 3.99, 15.73], [-12.91, 3.99, 16.11], [-9.51, 0.0, 17.42], [-6.82, 0.0, 17.8], [-7.03, 3.99, 18.12], [-9.25, 3.99, 18.17], [-10.62, 1.81, 18.92], [-10.62, 6.17, 18.92], [-13.17, 2.17, 19.24], [-13.17, 5.8, 19.24], [-9.76, 1.82, 21.45], [-9.76, 6.16, 21.45], [-7.22, 2.18, 21.78], [-7.22, 5.79, 21.78], [-12.66, 0.0, 22.53], [-10.44, 0.0, 22.57], [-10.23, 3.99, 22.9], [-12.91, 3.99, 23.27], [-9.51, 0.0, 24.59], [-6.82, 0.0, 24.96], [-7.03, 3.99, 25.29], [-9.25, 3.99, 25.33], [-10.62, 1.81, 26.08], [-10.62, 6.17, 26.08], [-13.17, 2.17, 26.41], [-13.17, 5.8, 26.41], [-9.76, 1.82, 28.62], [-9.76, 6.16, 28.62], [-7.22, 2.18, 28.95], [-7.22, 5.79, 28.95], [-12.65, 0.0, 29.63], [-10.44, 7.97, 29.76], [-10.09, 3.98, 30.04], [-12.81, 3.97, 30.28], [-9.67, 7.6, 31.86], [-7.11, 0.15, 31.95], [-6.68, 3.98, 32.22], [-8.89, 4.07, 32.37], [-9.27, 1.61, 33.47], [-9.43, 4.0, 34.94], [-12.44, 1.99, 33.08], [-12.5, 5.78, 33.1], [-2.59, 7.92, 57.02], [-11.71, 7.88, 56.26], [-1.52, 1.82, 55.81], [-11.61, 3.9, 55.87], [-1.52, 6.0, 55.83], [-9.43, 3.88, 54.54], [-12.74, 6.02, 55.15], [-9.58, 7.9, 55.17], [-12.74, 1.77, 55.16], [-12.82, 1.91, 52.63], [-9.4, 7.88, 52.63], [-12.82, 5.89, 52.61], [-9.4, 3.89, 52.24], [-10.54, 5.89, 51.71], [-0.31, 7.89, 51.71], [-10.54, 1.91, 51.71], [-0.31, 3.9, 51.71], [-0.32, 3.9, 49.25], [-10.54, 1.91, 49.25], [-0.32, 7.89, 49.25], [-10.54, 5.89, 49.25], [-11.67, 7.89, 48.41], [-1.45, 1.91, 48.41], [-11.67, 3.9, 48.41], [-1.45, 5.89, 48.41], [-1.46, 5.89, 45.96], [-11.68, 3.9, 45.96], [-1.46, 1.91, 45.96], [-11.68, 7.89, 45.96], [-12.81, 1.91, 45.12], [-9.4, 7.89, 45.12], [-12.81, 5.89, 45.12], [-9.4, 3.9, 45.12], [-9.41, 3.9, 42.67], [-12.82, 5.89, 42.67], [-9.41, 7.89, 42.67], [-12.82, 1.91, 42.67], [-0.31, 3.9, 41.83], [-10.54, 1.91, 41.83], [-0.31, 7.89, 41.83], [-10.54, 5.89, 41.83], [-10.51, 5.9, 39.4], [-0.32, 7.87, 39.37], [-10.53, 1.89, 39.4], [-0.33, 3.9, 39.38], [-1.45, 5.89, 38.49], [-11.66, 3.9, 38.62], [-1.43, 1.89, 38.5], [-11.67, 7.88, 38.58], [-11.64, 7.87, 36.1], [-1.44, 1.78, 36.06], [-11.58, 3.88, 36.24], [-1.45, 5.94, 36.04], [-12.78, 5.79, 35.52], [-2.37, 3.86, 35.38], [-12.79, 1.98, 35.5], [-9.41, 3.94, 57.02], [-4.89, 3.89, 56.26], [-8.34, 5.81, 55.81], [-4.79, 7.88, 55.87], [-8.34, 2.01, 55.83], [-2.61, 7.87, 54.54], [-5.92, 2.03, 55.15], [-2.76, 3.91, 55.17], [-5.92, 5.76, 55.16], [-6.0, 5.9, 52.63], [-2.58, 3.9, 52.63], [-6.0, 1.9, 52.61], [-2.59, 7.87, 52.24], [-3.72, 1.91, 51.71], [-7.13, 3.9, 51.71], [-3.72, 5.89, 51.71], [-7.13, 7.89, 51.71], [-7.14, 7.89, 49.25], [-3.73, 5.89, 49.25], [-7.14, 3.9, 49.25], [-3.73, 1.91, 49.25], [-4.85, 3.9, 48.41], [-8.26, 5.89, 48.41], [-4.85, 7.89, 48.41], [-8.26, 1.91, 48.41], [-8.27, 1.91, 45.96], [-4.86, 7.89, 45.96], [-8.27, 5.89, 45.96], [-4.86, 3.9, 45.96], [-5.99, 5.89, 45.12], [-2.58, 3.9, 45.12], [-5.99, 1.91, 45.12], [-2.58, 7.89, 45.12], [-2.59, 7.89, 42.67], [-6.0, 1.91, 42.67], [-2.59, 3.9, 42.67], [-6.0, 5.89, 42.67], [-7.13, 7.89, 41.83], [-3.72, 5.89, 41.83], [-7.13, 3.9, 41.83], [-3.72, 1.91, 41.83], [-3.7, 1.9, 39.38], [-7.1, 3.89, 39.37], [-3.71, 5.92, 39.38], [-7.1, 7.9, 39.37], [-8.26, 1.91, 38.55], [-4.82, 7.9, 38.48], [-8.23, 5.89, 38.56], [-4.79, 3.91, 38.58], [-4.72, 3.93, 36.13], [-8.22, 5.85, 36.13], [-4.76, 7.92, 36.02], [-8.24, 2.02, 36.06], [-5.93, 1.95, 35.45], [-9.26, 7.9, 35.71], [-5.94, 5.93, 35.48]], "relaxed_positions_A": [[-2.99, 1.78, 6.98], [-2.99, 6.2, 6.98], [-0.74, 2.12, 8.13], [-0.74, 5.84, 8.11], [-5.91, 7.96, 7.97], [-3.68, 0.0, 8.13], [-3.15, 3.99, 8.49], [-6.02, 3.98, 9.01], [-2.76, 0.0, 10.18], [-0.02, 7.97, 10.46], [-0.2, 3.99, 11.0], [-2.43, 3.98, 11.02], [-3.81, 1.81, 11.75], [-3.81, 6.17, 11.75], [-6.35, 2.17, 12.08], [-6.35, 5.8, 12.08], [-2.94, 1.82, 14.29], [-2.94, 6.16, 14.29], [-0.4, 2.18, 14.61], [-0.4, 5.79, 14.61], [-5.84, 0.0, 15.36], [-3.62, 0.0, 15.41], [-3.41, 3.99, 15.73], [-6.1, 3.99, 16.11], [-2.69, 0.0, 17.42], [-0.0, 0.0, 17.8], [-0.21, 3.99, 18.12], [-2.43, 3.99, 18.17], [-3.81, 1.81, 18.92], [-3.81, 6.17, 18.92], [-6.35, 2.17, 19.24], [-6.35, 5.8, 19.24], [-2.94, 1.82, 21.45], [-2.94, 6.16, 21.45], [-0.4, 2.18, 21.78], [-0.4, 5.79, 21.78], [-5.84, 0.0, 22.53], [-3.62, 0.0, 22.57], [-3.41, 3.99, 22.9], [-6.1, 3.99, 23.27], [-2.69, 0.0, 24.59], [-0.0, 0.0, 24.96], [-0.21, 3.99, 25.29], [-2.43, 3.99, 25.33], [-3.81, 1.81, 26.08], [-3.81, 6.17, 26.08], [-6.35, 2.17, 26.41], [-6.35, 5.8, 26.41], [-2.94, 1.82, 28.62], [-2.94, 6.16, 28.62], [-0.4, 2.18, 28.95], [-0.4, 5.79, 28.95], [-5.82, 7.97, 29.58], [-3.61, 0.01, 29.75], [-3.11, 4.01, 30.23], [-5.86, 3.99, 30.18], [-2.8, 0.35, 31.82], [-0.25, 7.84, 32.11], [-13.47, 3.9, 32.4], [-2.07, 3.62, 32.74], [-2.49, 7.83, 34.67], [-3.16, 5.91, 32.65], [-5.68, 2.13, 33.03], [-5.84, 5.91, 33.06], [-9.81, 1.78, 6.98], [-9.8, 6.2, 6.98], [-7.55, 2.12, 8.13], [-7.55, 5.84, 8.11], [-12.72, 7.96, 7.97], [-10.5, 0.0, 8.13], [-9.96, 3.99, 8.49], [-12.84, 3.98, 9.01], [-9.58, 0.0, 10.18], [-6.84, 7.97, 10.46], [-7.02, 3.99, 11.0], [-9.25, 3.98, 11.02], [-10.62, 1.81, 11.75], [-10.62, 6.17, 11.75], [-13.17, 2.17, 12.08], [-13.17, 5.8, 12.08], [-9.76, 1.82, 14.29], [-9.76, 6.16, 14.29], [-7.22, 2.18, 14.61], [-7.22, 5.79, 14.61], [-12.66, 0.0, 15.36], [-10.44, 0.0, 15.41], [-10.23, 3.99, 15.73], [-12.91, 3.99, 16.11], [-9.51, 0.0, 17.42], [-6.82, 0.0, 17.8], [-7.03, 3.99, 18.12], [-9.25, 3.99, 18.17], [-10.62, 1.81, 18.92], [-10.62, 6.17, 18.92], [-13.17, 2.17, 19.24], [-13.17, 5.8, 19.24], [-9.76, 1.82, 21.45], [-9.76, 6.16, 21.45], [-7.22, 2.18, 21.78], [-7.22, 5.79, 21.78], [-12.66, 0.0, 22.53], [-10.44, 0.0, 22.57], [-10.23, 3.99, 22.9], [-12.91, 3.99, 23.27], [-9.51, 0.0, 24.59], [-6.82, 0.0, 24.96], [-7.03, 3.99, 25.29], [-9.25, 3.99, 25.33], [-10.62, 1.81, 26.08], [-10.62, 6.17, 26.08], [-13.17, 2.17, 26.41], [-13.17, 5.8, 26.41], [-9.76, 1.82, 28.62], [-9.76, 6.16, 28.62], [-7.22, 2.18, 28.95], [-7.22, 5.79, 28.95], [-12.65, -0.0, 29.67], [-10.44, 7.97, 29.77], [-10.16, 3.98, 30.02], [-12.84, 3.97, 30.28], [-9.65, 7.6, 31.85], [-7.09, 0.15, 31.94], [-6.7, 3.98, 32.22], [-8.9, 4.05, 32.32], [-9.31, 1.57, 33.52], [-9.4, 4.0, 34.88], [-12.46, 2.01, 33.09], [-12.51, 5.78, 33.12], [-2.58, 7.93, 57.04], [-11.7, 7.89, 56.28], [-1.52, 1.83, 55.83], [-11.6, 3.9, 55.9], [-1.51, 6.0, 55.85], [-9.43, 3.89, 54.56], [-12.73, 6.02, 55.17], [-9.57, 7.9, 55.19], [-12.74, 1.78, 55.19], [-12.82, 1.92, 52.65], [-9.4, 7.89, 52.66], [-12.82, 5.9, 52.64], [-9.4, 3.89, 52.27], [-10.53, 5.9, 51.73], [-0.3, 7.89, 51.73], [-10.53, 1.91, 51.73], [-0.3, 3.91, 51.73], [-0.31, 3.91, 49.28], [-10.54, 1.91, 49.28], [-0.31, 7.89, 49.28], [-10.54, 5.9, 49.28], [-11.67, 7.89, 48.44], [-1.44, 1.91, 48.44], [-11.67, 3.91, 48.44], [-1.44, 5.9, 48.44], [-1.45, 5.9, 45.98], [-11.68, 3.91, 45.98], [-1.45, 1.91, 45.98], [-11.68, 7.89, 45.98], [-12.8, 1.91, 45.14], [-9.39, 7.89, 45.14], [-12.8, 5.9, 45.14], [-9.39, 3.91, 45.14], [-9.4, 3.91, 42.69], [-12.81, 5.9, 42.69], [-9.4, 7.89, 42.69], [-12.81, 1.91, 42.69], [-0.3, 3.91, 41.85], [-10.53, 1.91, 41.85], [-0.3, 7.89, 41.85], [-10.53, 5.9, 41.85], [-10.52, 5.9, 39.42], [-0.32, 7.88, 39.4], [-10.54, 1.9, 39.42], [-0.33, 3.9, 39.4], [-1.45, 5.89, 38.51], [-11.66, 3.91, 38.62], [-1.43, 1.89, 38.51], [-11.67, 7.88, 38.59], [-11.65, 7.88, 36.1], [-1.46, 1.76, 36.05], [-11.53, 3.89, 36.23], [-1.47, 5.96, 36.06], [-12.79, 5.77, 35.57], [-2.39, 3.85, 35.49], [-12.79, 2.01, 35.54], [-9.4, 3.94, 57.04], [-4.89, 3.9, 56.28], [-8.33, 5.82, 55.83], [-4.78, 7.89, 55.9], [-8.33, 2.02, 55.85], [-2.61, 7.87, 54.56], [-5.92, 2.04, 55.17], [-2.75, 3.92, 55.19], [-5.92, 5.76, 55.19], [-6.0, 5.9, 52.65], [-2.58, 3.9, 52.66], [-6.0, 1.91, 52.64], [-2.58, 7.88, 52.27], [-3.71, 1.91, 51.73], [-7.12, 3.91, 51.73], [-3.71, 5.9, 51.73], [-7.12, 7.89, 51.73], [-7.13, 7.89, 49.28], [-3.72, 5.9, 49.28], [-7.13, 3.91, 49.28], [-3.72, 1.91, 49.28], [-4.85, 3.91, 48.44], [-8.26, 5.9, 48.44], [-4.85, 7.89, 48.44], [-8.26, 1.91, 48.44], [-8.27, 1.91, 45.98], [-4.86, 7.89, 45.98], [-8.27, 5.9, 45.98], [-4.86, 3.91, 45.98], [-5.99, 5.9, 45.14], [-2.58, 3.91, 45.14], [-5.99, 1.91, 45.14], [-2.58, 7.89, 45.14], [-2.59, 7.89, 42.69], [-5.99, 1.91, 42.69], [-2.59, 3.91, 42.69], [-5.99, 5.9, 42.69], [-7.12, 7.89, 41.85], [-3.71, 5.9, 41.85], [-7.12, 3.91, 41.85], [-3.71, 1.91, 41.85], [-3.7, 1.9, 39.4], [-7.11, 3.9, 39.38], [-3.72, 5.93, 39.4], [-7.1, 7.91, 39.39], [-8.28, 1.92, 38.57], [-4.82, 7.91, 38.48], [-8.24, 5.91, 38.58], [-4.8, 3.91, 38.59], [-4.75, 3.92, 36.14], [-8.22, 5.82, 36.15], [-4.7, 7.92, 36.02], [-8.25, 2.02, 36.07], [-5.94, 1.9, 35.48], [-9.26, 7.87, 35.79], [-5.94, 5.96, 35.54]], "largest_force_eV_per_A": 0.018}, "notes_on_the_results": {"warnings": ["AlAs's bare levels, and so the dipole, are those of its partly filled plane, and may be far from a real surface's. So may the line-up, where the crystals hardly bond.", "The joined cell has rearranged, moving an atom of Ag in Ag₃PSe₄ by 3.0 Å, and another search could end elsewhere.", "The crystals have begun to react or mix, and the values include that. These atoms have lost at least half of their shortest bonds to their own crystal, and are bonded to the other: 2 Ag of Ag₃PSe₄ (from Se to As)."]}, "run_times": ["structure search with the learned potential PET-MAD and D3 (240 atoms): 880 s on 16 vCPUs (AMD EPYC).", "r²SCAN+rVV10 potentials and edges of a bulk crystal in our DFT code, 2 runs (2 to 16 atoms): 4 to 12 s each on 16 vCPUs (AMD EPYC).", "HSE06 band edges of a bulk crystal in our DFT code, 2 runs (2 to 16 atoms): 6 to 16 s each on 16 vCPUs (AMD EPYC).", "r²SCAN+rVV10 relaxation of a slab in our DFT code, 5 runs (112 to 240 atoms): 105 to 1,735 s each on 16 vCPUs (AMD EPYC, Intel Xeon).", "r²SCAN+rVV10 single point of a slab in our DFT code, 5 runs (112 to 240 atoms): 108 to 965 s each on 16 vCPUs (AMD EPYC, Intel Xeon)."]}